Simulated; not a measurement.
{"title": "Ordered monolayers of R–SiMe₂(NMe₂) (R = dodecyl) on hydroxylated wurtzite ZnO(0001), with 5.6 bridging OH per nm²", "method": "Plane-wave PAW DFT in VASP 6.6.1, at 0 K with no vibrations. rev-vdW-DF2 relaxed the structures, and r²SCAN+rVV10, optB88-vdW and BEEF-vdW are single points on those. The three vdW-DFs use VASP's recommended PAW datasets at 500 eV, and r²SCAN+rVV10 harder ones at 600 eV. The single points have real-space projectors, a dipole correction and on a metal a finer mesh of k-points than the relaxations. Smearing is Gaussian, of 0.15 eV on a metal and otherwise 0.03, and energies are extrapolated to none. At each density, rigid molecules with extended chains were packed from random starts, the learned potential PET-MAD-S with D3 relaxed and varied the best of those, and DFT relaxed the lowest few. The free molecule is the lowest of up to four conformers, with its chain extended.", "known_errors": "This kind of calculation missed our marks against measured monolayers, each of which was compared at its measured density, or else at the one with the lowest energy per molecule. For 33 layers the change of work function was off by 0.5 to 0.6 eV (69 to 87%, by the functional), mostly too negative, which is about as poor as guessing one value. Only 8 of those were measured from a clean face, and there rev-vdW-DF2 was off by 0.4 eV (56%). The tilts of 22 were off by 23° (109%), mostly too large. The thicknesses of 13 were off by 18%, and the densities of 18 by 19%, both mostly too small. The energies are unchecked. A second, harder search of 55 random layers found a packing over 0.1 eV lower for 3 of them, by up to 0.3 eV (16%). It moved their changes of work function, which depend strongly on the packing, by about 0.14 eV (12%) on average, and by up to 1.6 eV. Finer k-points moved 16 layers' energies by at most 0.02 eV (0.3% on average). The layer is a perfect crystal with at most three molecules in its cell, on a flat face. So small a cell can space the heads unevenly, which overstates a layer's crowding. A real layer has disordered chains, domains and pinholes, and may rebuild the face, as thiolates do on Cu, Ag and Au by binding adatoms. The search started from the stated form of the head, with acidic protons free to move, so another form may be lower. No barrier to forming the layer, or to its falling apart, was calculated. The energies leave out the entropy that a gas loses on binding, and any solvent, so they don't by themselves say which density forms. ", "face": {"name": "hydroxylated wurtzite ZnO(0001), with 5.6 bridging OH per nm²", "made": "The slab was cut from the bulk crystal, with 4 bilayers, of which the lowest 2 are held. It has one OH for every two top Zn, at places that were sought with the learned potential PET-MAD and ranked in r²SCAN+rVV10. Its back has H on half of the O, which fills its bands. It keeps the lattice constants of r²SCAN+rVV10, and was relaxed again in each layer's own cell.", "caveat": "The slab is undoped, so the field of the crystal's spontaneous polarisation isn't screened by carriers."}, "molecule": {"formula": "C₁₆H₃₇NSi", "smiles": "CN(C)[Si](C)(C)CCCCCCCCCCCC", "R": "dodecyl"}, "equation": "O–H* + R–SiMe₂(NMe₂) → O–SiMe₂R* + HNMe₂", "notation": "* marks what is on the face, and a negative energy is downhill from the clean face and the gas. A tilt is from the face's normal, and the thickness runs from the clean face's highest atom to each molecule's highest, both other than H, and is averaged over the cell's molecules. The change of work function is that of the vacuum level over the face, against that under the slab. It leaves out band bending.", "layers": [{"molecules_per_nm²": 2.77, "area_per_molecule_Å²": 36.0, "molecules_in_the_cell": 1, "k_points": "3×3", "energy_of_the_equation_per_molecule_eV": {"rev-vdW-DF2": -1.66, "r²SCAN+rVV10": -1.76, "optB88-vdW": -2.17, "BEEF-vdW": -1.5}, "energy_per_area_in_rev-vdW-DF2_eV_per_nm²": -4.6, "change_of_work_function_eV": {"rev-vdW-DF2": 0.77, "r²SCAN+rVV10": 0.83, "optB88-vdW": 0.78, "BEEF-vdW": 0.8}, "tilt_of_each_tail_degrees": [56], "thickness_Å": 10.9, "gauche_bonds_within_the_cell's_tails": 0, "each_molecule's_bonds_to_the_face_Å": ["Si–O 1.65"], "packings_relaxed_with_the_potential": 80, "DFT's_other_packings_above_it_eV_per_molecule": [0.01, 0.04]}, {"molecules_per_nm²": 2.22, "area_per_molecule_Å²": 45.1, "molecules_in_the_cell": 2, "k_points": "2×2", "energy_of_the_equation_per_molecule_eV": {"rev-vdW-DF2": -1.61, "r²SCAN+rVV10": -1.74, "optB88-vdW": -2.09, "BEEF-vdW": -1.47}, "energy_per_area_in_rev-vdW-DF2_eV_per_nm²": -3.6, "change_of_work_function_eV": {"rev-vdW-DF2": 0.64, "r²SCAN+rVV10": 0.69, "optB88-vdW": 0.64, "BEEF-vdW": 0.65}, "tilt_of_each_tail_degrees": [61, 64], "thickness_Å": 9.3, "gauche_bonds_within_the_cell's_tails": 0, "each_molecule's_bonds_to_the_face_Å": ["Si–O 1.65", "Si–O 1.65"], "packings_relaxed_with_the_potential": 78, "DFT's_other_packings_above_it_eV_per_molecule": [0.01, 0.06]}], "between_the_densities": {"molecules_per_nm²_with_the_lowest_energy_per_molecule": {"rev-vdW-DF2": 2.77, "r²SCAN+rVV10": 2.77, "optB88-vdW": 2.77, "BEEF-vdW": 2.77}, "one_density_is_within_0.05_eV_of_the_lowest_in_every_method": true, "energy_of_each_added_molecule_eV": {"from 2.22 to 2.77 per nm²": {"rev-vdW-DF2": -1.9, "r²SCAN+rVV10": -1.9, "optB88-vdW": -2.5, "BEEF-vdW": -1.6}}, "note": "An added molecule's energy is a small difference between two layers, which magnifies their errors several times."}, "structure_of_one_layer": {"molecules_per_nm²": 2.77, "cell_Å": [[5.587, 3.226, 0.0], [0.0, 6.451, 0.0], [0.0, 0.0, 48.0]], "atoms_Å": ["O 0.86 1.58 1.96 held", "H 0.86 1.58 1.00 held", "O 3.67 6.42 2.00 held", "Zn 1.90 6.42 2.63 held", "Zn 4.48 4.81 2.59 held", "O 1.75 6.40 4.56 held", "O 4.61 4.81 4.59 held", "Zn 0.86 1.56 5.27 held", "Zn 3.64 6.43 5.17 held", "O 0.89 1.58 7.26", "O 3.59 6.43 7.15", "Zn 1.79 6.41 8.01", "Zn 4.56 4.81 7.74", "O 1.80 6.41 10.03", "O 4.54 4.83 9.69", "Zn 0.69 1.57 10.67", "Zn 3.72 6.44 10.43", "O 5.15 6.50 11.95", "O 0.86 4.80 1.96 held", "H 0.86 4.80 1.00 held", "O 3.67 3.20 2.00 held", "Zn 1.90 3.19 2.63 held", "Zn 4.48 8.04 2.59 held", "O 1.75 3.18 4.56 held", "O 4.61 8.04 4.59 held", "Zn 0.86 4.79 5.27 held", "Zn 3.64 3.20 5.17 held", "O 0.88 4.80 7.26", "O 3.57 3.20 7.16", "Zn 1.77 3.19 8.03", "Zn 4.55 8.04 7.75", "O 1.77 3.19 10.10", "O 4.53 8.06 9.70", "Zn 0.67 4.82 10.69", "Zn 3.70 3.23 10.43", "O 5.31 3.25 11.79", "H 5.18 3.35 12.75", "Si 4.66 6.72 13.52", "C 2.98 7.59 13.52", "C 5.97 7.65 14.51", "C 4.42 5.07 14.41", "C 3.79 5.11 15.81", "C 3.66 3.71 16.41", "C 2.64 3.55 17.54", "C 2.41 2.08 17.89", "C 1.30 1.83 18.91", "C 1.12 0.34 19.21", "C 0.01 0.04 20.22", "C -0.14 -1.45 20.53", "C -1.25 -1.76 21.53", "C -1.40 -3.26 21.80", "C -2.52 -3.59 22.78", "H 3.02 8.60 13.08", "H 2.26 6.99 12.93", "H 2.56 7.69 14.54", "H 6.24 8.64 14.10", "H 5.65 7.80 15.56", "H 6.89 7.05 14.53", "H 3.78 4.44 13.77", "H 5.41 4.57 14.47", "H 2.78 5.57 15.75", "H 4.38 5.76 16.49", "H 3.36 3.02 15.60", "H 4.65 3.36 16.75", "H 1.68 4.00 17.23", "H 2.96 4.12 18.44", "H 3.36 1.64 18.27", "H 2.17 1.53 16.96", "H 0.35 2.25 18.53", "H 1.52 2.37 19.85", "H 2.08 -0.07 19.59", "H 0.91 -0.20 18.27", "H -0.95 0.43 19.84", "H 0.21 0.59 21.16", "H 0.82 -1.84 20.91", "H -0.33 -2.00 19.58", "H -2.21 -1.36 21.15", "H -1.05 -1.24 22.48", "H -0.45 -3.66 22.17", "H -1.59 -3.78 20.83", "H -3.49 -3.22 22.42", "H -2.34 -3.14 23.76", "H -2.62 -4.68 22.93"]}, "run_times": ["rev-vdW-DF2 relaxation of a molecule in VASP, with the learned potential PET-MAD-S choosing the steps, 4 runs (55 atoms): 516 to 1,080 s each on 32 vCPUs (AMD EPYC).", "single points of a molecule in VASP, in rev-vdW-DF2, optB88-vdW, BEEF-vdW (55 atoms): 659 s on 32 vCPUs (AMD EPYC).", "single points of a molecule in VASP, in r²SCAN+rVV10 (55 atoms): 802 s on 32 vCPUs (Intel Xeon).", "rev-vdW-DF2 relaxation of a molecule in VASP, with the learned potential PET-MAD-S choosing the steps (10 atoms): 458 s on 8 vCPUs (AMD EPYC).", "single points of a molecule in VASP, in rev-vdW-DF2, optB88-vdW, BEEF-vdW (10 atoms): 708 s on 8 vCPUs (AMD EPYC).", "single points of a molecule in VASP, in r²SCAN+rVV10 (10 atoms): 599 s on 8 vCPUs (AMD EPYC).", "search over packings with the learned potential PET-MAD-S and D3 (83 atoms): 461 s on 16 vCPUs (Intel Xeon).", "rev-vdW-DF2 relaxation in VASP, with the learned potential PET-MAD-S choosing the steps, 10 runs (83 to 185 atoms): 451 to 2,355 s each on 32 vCPUs (AMD EPYC, Intel Xeon).", "rev-vdW-DF2 relaxation in VASP, with the learned potential PET-MAD-S choosing the steps, 3 runs (38 atoms): 414 to 541 s each on 16 vCPUs (AMD EPYC).", "single points in VASP, in rev-vdW-DF2, optB88-vdW, BEEF-vdW, 3 runs (83 to 185 atoms): 536 to 2,687 s each on 32 vCPUs (AMD EPYC, Intel Xeon).", "single points in VASP, in r²SCAN+rVV10, 4 runs (38 to 185 atoms): 751 to 4,725 s each on 32 vCPUs (AMD EPYC).", "single points in VASP, in rev-vdW-DF2, with spin, 2 runs (83 to 185 atoms): 493 to 1,828 s each on 32 vCPUs (AMD EPYC, Intel Xeon).", "single points in VASP, in rev-vdW-DF2, optB88-vdW, BEEF-vdW (38 atoms): 913 s on 16 vCPUs (Intel Xeon).", "search over packings with the learned potential PET-MAD-S and D3 (185 atoms): 1,242 s on 32 vCPUs (Intel Xeon)."]}